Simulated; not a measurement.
{"material": "F-43m BeTe(111)B on C2/c PrNbO₄(22-1)", "family": "junctions of semiconductors and insulators", "design": {"substrate": "PrNbO4", "film": "BeTe", "fit": 1}, "method": "One abrupt interface between two stoichiometric slabs in vacuum, at 0 K, with the film strained to the substrate. Indices are on the axes of each space group's standard setting. Each crystal was relaxed beforehand in r²SCAN+rVV10 in VASP. The learned potential PET-MAD ranked its faces and endings, and with D3 chose the arrangement, and but for magnetic metals and some other magnets set the film's thinning and inner displacements and each slab's far face, which DFT holds as they are. r²SCAN+rVV10 in our DFT code (PAW, 480 eV, dipole correction) relaxed up to 6 Å on each side of the interface, and the same atoms of each slab alone, for up to three pairs of endings. The values are those of the pair with the highest work of separation less the cost of its two cuts, which is the potential's less what the bare slabs gain in DFT. Band edges are those of the unstrained bulk crystals in HSE06, plus any spin–orbit shift from r²SCAN in VASP, lined up by the atoms' potentials in each slab's middle, and followed to the interface along any field there.", "check_against_measurements": {"summary": "The valence offsets were compared with published measurements on 103 pairs, whatever face was measured, and the conduction offsets on 40, many of them derived from measured gaps. They were 0.91 and 0.93 eV off (root mean square). Half of the valence offsets were within 0.38 eV, but 19 missed by over 1 eV, and the worst by 3.9 eV. Sorted afterwards, those with a face that is said to be made neutral by a partly filled plane, or with a warning of a field, did no better than predicting no change, and those with a gap of over 6 eV were about 1.2 eV off. The work and the dipole are unchecked. About a fifth of the library was added after this comparison: most of its magnets, ordered alloys and semimetals, every crystal of over 24 atoms, and those with Pr, Nd or a noble gas.", "properties": {"valence offset": {"bar": "missed, with a mean error in a change of 0.92 eV, against a bar of 0.35 and 1.76 for predicting no change", "least_change_taken_as_resolved": "0.95 eV"}, "conduction offset": {"bar": "missed, with a mean error in a change of 0.70 eV, against a bar of 0.35 and 1.42 for predicting no change", "least_change_taken_as_resolved": "0.95 eV"}}}, "known_limit": "Our DFT code often warns that a k-mesh, which is shifted off Γ, lacks the crystal's symmetry. For 107 bulk crystals with that warning, the HSE06 gaps were within 0.1 eV of VASP's. Its effect on the slabs is untested.", "warnings": ["The 4f electrons of Pr are held in the core, as for a trivalent atom, by pslibrary's PAW files with an added f projector that was set by agreement with VASP.", "In real PrNbO₄, 4f levels can lie inside this gap, which may then be narrower by over 1 eV, with a higher valence edge, and neither code has them.", "Nothing tests how far the two crystals would react in time, or whether this interface could be grown. Other faces, endings or oxygen contents can give very different values."], "caution": "Some of these results are doubtful; see the notes after them.", "substrate": {"formula": "PrNbO4", "space_group": "C2/c", "lattice_lengths_A": [7.299, 11.378, 5.19], "face": "(22-1)", "cells_in_the_ending": 1, "outer_planes_before_relaxing": "O, O₃ at 1.1 Å, Pr₂Nb₂ at 1.7 Å, O₃ at 2.3 Å", "on_the_relaxed_bare_face": "each element's outermost atom lies at a depth of 0.0 Å for O, 1.6 Å for Nb and 1.8 Å for Pr", "hse06_gap_eV": 5.24, "r2scan_rvv10_gap_without_spin_orbit_coupling_eV": 4.17, "spin_orbit_coupling_included": true, "bare_ionisation_energy_eV": 7.8, "bare_electron_affinity_eV": 2.56}, "film": {"formula": "BeTe", "space_group": "F-43m", "lattice_lengths_A": [5.645, 5.645, 5.645], "face": "(111)B", "cells_in_the_ending": 4, "outer_planes_before_relaxing": "Be, Te₄ at 2.4 Å", "on_the_relaxed_bare_face": "each element's outermost atom lies at a depth of 0.0 Å for Be and 0.6 Å for Te", "note": "The lattice lengths are the unstrained crystal's, and the bare levels the strained film's.", "hse06_gap_eV": 2.38, "r2scan_rvv10_gap_without_spin_orbit_coupling_eV": 2.3, "spin_orbit_coupling_included": true, "bare_ionisation_energy_eV": 5.0, "bare_electron_affinity_eV": 2.62}, "fit": "8 cells of BeTe(111)B on 2 of PrNbO₄(22-1), with [10-1] along [102], in 105.4 Å² and 256 atoms; the film is strained by −0.8% and −3.7% in the plane and +1.0% along its normal", "values": {"valence_offset_eV": 4.01, "conduction_offset_eV": 1.16, "work_of_separation_J_per_m2": 1.32, "shortest_distance_across_A": 1.55, "interface_dipole_eV": 1.21, "alignment": "staggered (type II), with the lower conduction edge in PrNbO₄ and the higher valence edge in BeTe"}, "standard_errors": {}, "definitions": {"valence_offset_eV": "The film's valence edge less the substrate's.", "conduction_offset_eV": "The film's conduction edge less the substrate's.", "work_of_separation_J_per_m2": "The energy to part the interface into two relaxed slabs, with the film still strained.", "shortest_distance_across_A": "The shortest distance between an atom of the substrate and one of the film.", "interface_dipole_eV": "How far joining raises the film's levels against the substrate's, from where a common vacuum level puts them."}, "search": ["the learned potential PET-MAD, with D3's dispersion, relaxed 32 placings of 2 pairs of endings, and has a work of separation of 1.34 J/m² for this one", "PrNbO₄ ends, before relaxing and in one cell of its face, in O, O₃ at 1.1 Å, Pr₂Nb₂ at 1.7 Å, O₃ at 2.3 Å", "BeTe(111)B is made neutral by a partly filled outer plane, and ends, before relaxing and in 4 cells of its face, in Be, Te₄ at 2.4 Å", "the potential has no spin, and was given La in place of Pr"], "other_endings": ["in the same DFT with BeTe ending in Te₃, Be₄ at 0.8 Å, which ranks 0.73 J/m² behind: valence offset +3.48 eV, conduction offset +0.62 eV, dipole +1.55 eV and work of separation 0.86 J/m², with a bare ionisation energy of 5.87 eV for BeTe and Be–O nearest across (its joined cell's furthest atom, of Be, moved 1.74 Å; less sure, for a field in a slab, states deep in a bare slab's gap and a rearranged joined cell)"], "bonding": "shortest distance across 1.55 Å (Be–O, the film's atom first); contacts within 1.17 times their covalent radii and 0.7 Å of both atoms' shortest: Be–O 3.8 per nm² at 1.55–1.57 Å, Te–Pr 3.8 per nm² at 3.62–3.88 Å", "structure": {"cell_A": [[-0.237, 7.799, 0.0], [-13.517, 0.0, 0.0], [0.0, 0.0, 53.76]], "symbols": "O O O O Nb Pr Pr Nb O O O O O O O O Nb Pr Pr Nb O O O O O O O O Nb Pr Pr Nb O O O O O O O O Nb Pr Pr Nb O O O O O O O O Nb Pr Pr Nb O O O O O O O O Nb Pr Pr Nb O O O O O O O O Nb Pr Pr Nb O O O O O O O O Nb Pr Pr Nb O O O O O O O O Nb Pr Pr Nb O O O O O O O O Nb Pr Pr Nb O O O O O O O O Nb Pr Pr Nb O O O O O O O O Nb Pr Pr Nb O O O O Be Be Be Te Te Te Te Be Be Be Be Te Te Te Te Be Be Be Be Te Te Te Te Be Be Be Be Te Te Te Te Be Be Be Be Te Te Te Te Be Be Be Be Te Te Te Te Be Be Be Be Te Te Te Te Be Be Be Be Te Te Te Te Be Be Be Be Te Te Te Te Be Be Be Be Te Te Te Te Be Be Be Be Te Te Te Te Be Be Be Be Te Te Te Te Be Be Be Be Te Te Te Te Be Be Be Be Te Te Te Te Be", "substrate_atoms": 144, "positions_from_the_learned_potential_A": [[-5.73, 5.95, 6.7], [-0.52, 0.71, 7.61], [-3.03, 6.45, 7.77], [-3.07, 1.98, 7.92], [-2.16, 0.34, 8.32], [-5.44, 2.09, 8.39], [-2.16, 4.28, 8.43], [-5.35, 6.05, 8.39], [-4.5, 4.34, 8.79], [-4.7, 0.06, 9.09], [-0.33, 5.66, 9.11], [-0.67, 2.66, 9.69], [-1.94, 0.06, 10.15], [-2.57, 4.61, 10.71], [-4.87, 2.53, 10.73], [-5.08, 5.93, 11.09], [-4.29, 4.25, 11.36], [-0.79, 6.25, 11.42], [-3.94, 0.37, 11.51], [-0.48, 2.35, 11.53], [-6.41, 0.68, 11.93], [-6.64, 4.04, 12.14], [-2.2, 2.08, 12.15], [-2.77, 6.66, 12.85], [-4.07, 4.02, 13.19], [-4.4, 0.85, 13.85], [-6.93, 6.6, 13.86], [-0.21, 2.22, 14.12], [-6.13, 0.53, 14.44], [-2.66, 2.49, 14.53], [-6.03, 4.44, 14.58], [-2.56, 6.39, 14.67], [-1.72, 4.71, 14.99], [-1.76, 0.32, 15.25], [-4.29, 6.07, 15.26], [-4.62, 2.9, 15.92], [-5.92, 0.27, 16.26], [-6.49, 4.9, 16.92], [-2.02, 2.85, 16.92], [-2.3, 6.26, 17.19], [-1.46, 4.58, 17.51], [-4.75, 6.53, 17.6], [-1.12, 0.68, 17.65], [-4.42, 2.64, 17.74], [-3.58, 0.95, 18.06], [-3.85, 4.37, 18.32], [-6.14, 2.32, 18.32], [-6.71, 6.95, 18.99], [-1.25, 4.31, 19.33], [-1.62, 1.08, 20.08], [-4.17, 6.93, 20.07], [-4.14, 2.51, 20.29], [-3.34, 0.83, 20.71], [-6.61, 2.76, 20.65], [-3.18, 4.77, 20.69], [-6.52, 6.74, 20.83], [-5.69, 5.03, 21.2], [-5.69, 0.63, 21.45], [-1.45, 6.38, 21.5], [-1.83, 3.2, 22.0], [-3.19, 0.5, 22.55], [-3.63, 5.3, 23.06], [-5.96, 3.09, 23.01], [-6.27, 6.59, 23.36], [-5.39, 4.89, 23.45], [-1.9, 6.75, 23.92], [-5.16, 1.08, 23.98], [-1.71, 2.82, 23.79], [-0.83, 1.18, 24.07], [-1.05, 4.49, 24.55], [-3.4, 2.64, 24.33], [-5.36, 4.71, 25.24], [-12.49, 5.95, 6.7], [-7.28, 0.71, 7.61], [-9.79, 6.45, 7.77], [-9.83, 1.98, 7.92], [-8.91, 0.34, 8.32], [-12.2, 2.09, 8.39], [-8.92, 4.28, 8.43], [-12.11, 6.05, 8.39], [-11.26, 4.34, 8.79], [-11.45, 0.06, 9.09], [-7.09, 5.66, 9.11], [-7.42, 2.66, 9.69], [-8.7, 0.06, 10.15], [-9.33, 4.61, 10.71], [-11.63, 2.53, 10.73], [-11.84, 5.93, 11.09], [-11.05, 4.25, 11.36], [-7.55, 6.25, 11.42], [-10.69, 0.37, 11.51], [-7.24, 2.35, 11.53], [-13.17, 0.68, 11.93], [-13.4, 4.04, 12.14], [-8.96, 2.08, 12.15], [-9.53, 6.66, 12.85], [-10.83, 4.02, 13.19], [-11.16, 0.85, 13.85], [-13.69, 6.6, 13.86], [-6.97, 2.22, 14.12], [-12.88, 0.53, 14.44], [-9.42, 2.49, 14.53], [-12.79, 4.44, 14.58], [-9.32, 6.39, 14.67], [-8.48, 4.71, 14.99], [-8.52, 0.32, 15.25], [-11.05, 6.07, 15.26], [-11.38, 2.9, 15.92], [-12.68, 0.27, 16.26], [-13.25, 4.9, 16.92], [-8.78, 2.85, 16.92], [-9.05, 6.26, 17.19], [-8.22, 4.58, 17.51], [-11.51, 6.53, 17.6], [-7.88, 0.68, 17.65], [-11.18, 2.64, 17.74], [-10.34, 0.95, 18.06], [-10.61, 4.37, 18.32], [-12.9, 2.32, 18.32], [-13.47, 6.95, 18.99], [-8.01, 4.31, 19.33], [-8.38, 1.08, 20.08], [-10.93, 6.93, 20.07], [-10.9, 2.51, 20.28], [-10.1, 0.82, 20.71], [-13.37, 2.76, 20.65], [-9.94, 4.77, 20.69], [-13.28, 6.74, 20.83], [-12.45, 5.03, 21.2], [-12.45, 0.64, 21.45], [-8.21, 6.38, 21.5], [-8.6, 3.2, 22.0], [-9.96, 0.5, 22.55], [-10.39, 5.3, 23.06], [-12.7, 3.09, 23.0], [-13.03, 6.59, 23.37], [-12.15, 4.89, 23.44], [-8.66, 6.75, 23.92], [-11.92, 1.09, 23.98], [-8.45, 2.82, 23.79], [-7.58, 1.17, 24.07], [-7.81, 4.49, 24.55], [-10.14, 2.63, 24.34], [-12.12, 4.7, 25.24], [-11.18, 2.6, 47.06], [-0.91, 4.45, 47.06], [-11.31, 6.28, 47.06], [-13.58, 6.56, 47.01], [-3.02, 0.58, 47.01], [-13.46, 2.38, 47.0], [-3.29, 4.46, 46.93], [-3.18, 0.58, 44.55], [-13.49, 6.43, 44.55], [-3.29, 4.48, 44.44], [-13.37, 2.53, 44.55], [-12.2, 0.61, 43.66], [-2.1, 2.54, 43.65], [-12.31, 4.5, 43.67], [-2.22, 6.46, 43.66], [-2.11, 2.57, 41.23], [-12.19, 0.62, 41.23], [-2.23, 6.47, 41.23], [-12.31, 4.52, 41.23], [-11.12, 2.58, 40.39], [-1.05, 4.53, 40.39], [-11.24, 6.48, 40.39], [-0.93, 0.64, 40.39], [-1.05, 4.52, 37.94], [-11.13, 2.57, 37.94], [-0.93, 0.62, 37.94], [-11.24, 6.47, 37.94], [-3.18, 0.64, 37.1], [-13.5, 6.48, 37.1], [-3.3, 4.53, 37.1], [-13.38, 2.58, 37.1], [-13.5, 6.47, 34.65], [-3.18, 0.62, 34.65], [-13.38, 2.57, 34.65], [-3.3, 4.52, 34.65], [-2.11, 2.58, 33.8], [-12.19, 0.64, 33.8], [-2.23, 6.48, 33.8], [-12.31, 4.53, 33.8], [-12.19, 0.62, 31.36], [-2.11, 2.57, 31.36], [-12.31, 4.52, 31.36], [-2.23, 6.47, 31.36], [-1.03, 4.54, 30.59], [-11.12, 2.58, 30.5], [-0.95, 0.64, 30.5], [-11.25, 6.49, 30.53], [-11.06, 2.63, 28.02], [-1.08, 4.57, 28.2], [-11.22, 6.46, 28.09], [-1.08, 0.65, 28.05], [-13.53, 6.57, 27.22], [-3.25, 0.61, 27.04], [-13.38, 2.59, 27.26], [-3.23, 4.59, 27.24], [-13.57, 4.53, 25.76], [-4.54, 6.5, 47.06], [-7.55, 0.55, 47.06], [-4.43, 2.38, 47.06], [-6.7, 2.67, 47.01], [-9.89, 4.48, 47.01], [-6.82, 6.28, 47.0], [-9.93, 0.56, 46.93], [-10.06, 4.48, 44.55], [-6.62, 2.53, 44.55], [-9.93, 0.58, 44.44], [-6.73, 6.43, 44.55], [-5.56, 4.5, 43.66], [-8.98, 6.44, 43.65], [-5.43, 0.6, 43.67], [-8.86, 2.56, 43.66], [-8.99, 6.47, 41.23], [-5.55, 4.52, 41.23], [-8.87, 2.57, 41.23], [-5.43, 0.62, 41.23], [-4.48, 6.48, 40.39], [-7.69, 0.64, 40.39], [-4.37, 2.58, 40.39], [-7.8, 4.53, 40.39], [-7.69, 0.62, 37.94], [-4.49, 6.47, 37.94], [-7.81, 4.52, 37.94], [-4.37, 2.57, 37.94], [-10.06, 4.53, 37.1], [-6.62, 2.58, 37.1], [-9.94, 0.64, 37.1], [-6.74, 6.48, 37.1], [-6.62, 2.57, 34.65], [-10.06, 4.52, 34.65], [-6.74, 6.47, 34.65], [-9.94, 0.62, 34.65], [-8.99, 6.48, 33.8], [-5.55, 4.53, 33.8], [-8.87, 2.58, 33.8], [-5.43, 0.64, 33.8], [-5.55, 4.52, 31.36], [-8.99, 6.47, 31.36], [-5.43, 0.62, 31.36], [-8.87, 2.57, 31.36], [-7.7, 0.64, 30.5], [-4.49, 6.49, 30.53], [-7.79, 4.54, 30.58], [-4.36, 2.58, 30.5], [-4.46, 6.46, 28.09], [-7.84, 0.66, 28.05], [-4.3, 2.63, 28.02], [-7.83, 4.57, 28.2], [-6.62, 2.59, 27.25], [-9.99, 4.6, 27.24], [-6.78, 6.58, 27.22], [-10.01, 0.6, 27.04], [-6.81, 4.54, 25.77]], "relaxed_positions_A": [[-5.73, 5.95, 6.7], [-0.52, 0.71, 7.61], [-3.03, 6.45, 7.77], [-3.07, 1.98, 7.92], [-2.16, 0.34, 8.32], [-5.44, 2.09, 8.39], [-2.16, 4.28, 8.43], [-5.35, 6.05, 8.39], [-4.5, 4.34, 8.79], [-4.7, 0.06, 9.09], [-0.33, 5.66, 9.11], [-0.67, 2.66, 9.69], [-1.94, 0.06, 10.15], [-2.57, 4.61, 10.71], [-4.87, 2.53, 10.73], [-5.08, 5.93, 11.09], [-4.29, 4.25, 11.36], [-0.79, 6.25, 11.42], [-3.94, 0.37, 11.51], [-0.48, 2.35, 11.53], [-6.41, 0.68, 11.93], [-6.64, 4.04, 12.14], [-2.2, 2.08, 12.15], [-2.77, 6.66, 12.85], [-4.07, 4.02, 13.19], [-4.4, 0.85, 13.85], [-6.93, 6.6, 13.86], [-0.21, 2.22, 14.12], [-6.13, 0.53, 14.44], [-2.66, 2.49, 14.53], [-6.03, 4.44, 14.58], [-2.56, 6.39, 14.67], [-1.72, 4.71, 14.99], [-1.76, 0.32, 15.25], [-4.29, 6.07, 15.26], [-4.62, 2.9, 15.92], [-5.92, 0.27, 16.26], [-6.49, 4.9, 16.92], [-2.02, 2.85, 16.92], [-2.3, 6.26, 17.19], [-1.46, 4.58, 17.51], [-4.75, 6.53, 17.6], [-1.12, 0.68, 17.65], [-4.42, 2.64, 17.74], [-3.58, 0.95, 18.06], [-3.85, 4.37, 18.32], [-6.14, 2.32, 18.32], [-6.71, 6.95, 18.99], [-1.25, 4.31, 19.33], [-1.59, 1.08, 20.04], [-4.12, 6.91, 20.02], [-4.13, 2.49, 20.27], [-3.31, 0.81, 20.68], [-6.6, 2.75, 20.65], [-3.19, 4.75, 20.69], [-6.52, 6.72, 20.82], [-5.68, 5.01, 21.14], [-5.68, 0.62, 21.41], [-1.47, 6.38, 21.46], [-1.83, 3.18, 21.95], [-3.18, 0.49, 22.51], [-3.61, 5.28, 23.04], [-5.93, 3.07, 22.96], [-6.25, 6.57, 23.28], [-5.37, 4.86, 23.42], [-1.87, 6.73, 23.86], [-5.16, 1.06, 23.9], [-1.71, 2.81, 23.76], [-0.82, 1.15, 24.02], [-1.05, 4.49, 24.48], [-3.4, 2.62, 24.29], [-5.38, 4.71, 25.21], [-12.49, 5.95, 6.7], [-7.28, 0.71, 7.61], [-9.79, 6.45, 7.77], [-9.83, 1.98, 7.92], [-8.91, 0.34, 8.32], [-12.2, 2.09, 8.39], [-8.92, 4.28, 8.43], [-12.11, 6.05, 8.39], [-11.26, 4.34, 8.79], [-11.45, 0.06, 9.09], [-7.09, 5.66, 9.11], [-7.42, 2.66, 9.69], [-8.7, 0.06, 10.15], [-9.33, 4.61, 10.71], [-11.63, 2.53, 10.73], [-11.84, 5.93, 11.09], [-11.05, 4.25, 11.36], [-7.55, 6.25, 11.42], [-10.69, 0.37, 11.51], [-7.24, 2.35, 11.53], [-13.17, 0.68, 11.93], [-13.4, 4.04, 12.14], [-8.96, 2.08, 12.15], [-9.53, 6.66, 12.85], [-10.83, 4.02, 13.19], [-11.16, 0.85, 13.85], [-13.69, 6.6, 13.86], [-6.97, 2.22, 14.12], [-12.88, 0.53, 14.44], [-9.42, 2.49, 14.53], [-12.79, 4.44, 14.58], [-9.32, 6.39, 14.67], [-8.48, 4.71, 14.99], [-8.52, 0.32, 15.25], [-11.05, 6.07, 15.26], [-11.38, 2.9, 15.92], [-12.68, 0.27, 16.26], [-13.25, 4.9, 16.92], [-8.78, 2.85, 16.92], [-9.05, 6.26, 17.19], [-8.22, 4.58, 17.51], [-11.51, 6.53, 17.6], [-7.88, 0.68, 17.65], [-11.18, 2.64, 17.74], [-10.34, 0.95, 18.06], [-10.61, 4.37, 18.32], [-12.9, 2.32, 18.32], [-13.47, 6.95, 18.99], [-8.01, 4.31, 19.33], [-8.35, 1.08, 20.04], [-10.88, 6.91, 20.02], [-10.89, 2.49, 20.27], [-10.07, 0.81, 20.68], [-13.36, 2.75, 20.65], [-9.95, 4.75, 20.69], [-13.28, 6.72, 20.82], [-12.44, 5.01, 21.14], [-12.44, 0.62, 21.41], [-8.23, 6.37, 21.46], [-8.59, 3.18, 21.95], [-9.94, 0.49, 22.51], [-10.37, 5.28, 23.04], [-12.69, 3.07, 22.96], [-13.01, 6.57, 23.28], [-12.13, 4.86, 23.42], [-8.63, 6.73, 23.86], [-11.92, 1.06, 23.9], [-8.46, 2.81, 23.76], [-7.58, 1.15, 24.02], [-7.81, 4.49, 24.48], [-10.16, 2.62, 24.29], [-12.14, 4.71, 25.21], [-11.21, 2.6, 47.01], [-0.94, 4.45, 47.01], [-11.33, 6.28, 47.0], [-13.6, 6.57, 46.96], [-3.04, 0.58, 46.96], [-13.48, 2.38, 46.95], [-3.32, 4.46, 46.88], [-3.2, 0.58, 44.5], [-13.52, 6.43, 44.5], [-3.32, 4.48, 44.39], [-13.4, 2.54, 44.5], [-12.22, 0.61, 43.6], [-2.13, 2.54, 43.6], [-12.33, 4.5, 43.62], [-2.25, 6.46, 43.61], [-2.14, 2.57, 41.18], [-12.22, 0.62, 41.18], [-2.26, 6.47, 41.18], [-12.34, 4.52, 41.18], [-11.15, 2.59, 40.33], [-1.07, 4.54, 40.33], [-11.27, 6.49, 40.33], [-0.95, 0.64, 40.33], [-1.07, 4.52, 37.89], [-11.15, 2.57, 37.89], [-0.95, 0.62, 37.89], [-11.27, 6.47, 37.89], [-3.2, 0.64, 37.04], [-13.52, 6.49, 37.04], [-3.32, 4.54, 37.04], [-13.4, 2.59, 37.04], [-13.52, 6.47, 34.6], [-3.21, 0.62, 34.6], [-13.4, 2.57, 34.6], [-3.32, 4.52, 34.6], [-2.14, 2.59, 33.75], [-12.22, 0.64, 33.75], [-2.26, 6.49, 33.75], [-12.33, 4.54, 33.75], [-12.22, 0.62, 31.31], [-2.14, 2.57, 31.31], [-12.34, 4.52, 31.31], [-2.26, 6.47, 31.31], [-1.05, 4.54, 30.51], [-11.14, 2.58, 30.43], [-0.97, 0.64, 30.44], [-11.27, 6.49, 30.47], [-11.08, 2.61, 27.97], [-1.1, 4.58, 28.13], [-11.23, 6.46, 28.04], [-1.11, 0.65, 28.01], [-13.55, 6.6, 27.15], [-3.27, 0.59, 26.96], [-13.4, 2.58, 27.19], [-3.25, 4.59, 27.17], [-13.59, 4.54, 25.71], [-4.57, 6.5, 47.01], [-7.58, 0.55, 47.01], [-4.45, 2.38, 47.0], [-6.72, 2.67, 46.96], [-9.92, 4.48, 46.96], [-6.84, 6.28, 46.95], [-9.96, 0.56, 46.88], [-10.08, 4.48, 44.5], [-6.64, 2.53, 44.5], [-9.96, 0.58, 44.39], [-6.76, 6.43, 44.5], [-5.58, 4.51, 43.6], [-9.0, 6.44, 43.6], [-5.45, 0.61, 43.62], [-8.89, 2.57, 43.61], [-9.02, 6.47, 41.18], [-5.58, 4.52, 41.18], [-8.9, 2.57, 41.18], [-5.46, 0.62, 41.18], [-4.51, 6.49, 40.33], [-7.71, 0.64, 40.33], [-4.39, 2.59, 40.33], [-7.83, 4.54, 40.33], [-7.71, 0.62, 37.89], [-4.51, 6.47, 37.89], [-7.83, 4.52, 37.89], [-4.39, 2.57, 37.89], [-10.08, 4.54, 37.04], [-6.64, 2.59, 37.04], [-9.96, 0.64, 37.04], [-6.76, 6.49, 37.04], [-6.64, 2.57, 34.6], [-10.08, 4.52, 34.6], [-6.76, 6.47, 34.6], [-9.96, 0.62, 34.6], [-9.01, 6.49, 33.75], [-5.58, 4.54, 33.75], [-8.9, 2.59, 33.75], [-5.46, 0.64, 33.75], [-5.58, 4.52, 31.31], [-9.02, 6.47, 31.31], [-5.46, 0.62, 31.31], [-8.9, 2.57, 31.31], [-7.73, 0.64, 30.44], [-4.51, 6.49, 30.47], [-7.81, 4.54, 30.51], [-4.38, 2.58, 30.43], [-4.47, 6.46, 28.04], [-7.87, 0.65, 28.01], [-4.32, 2.61, 27.97], [-7.86, 4.58, 28.13], [-6.64, 2.58, 27.19], [-10.01, 4.59, 27.17], [-6.79, 6.6, 27.15], [-10.03, 0.59, 26.96], [-6.83, 4.54, 25.71]], "largest_force_eV_per_A": 0.038}, "notes_on_the_results": {"warnings": ["The slab of BeTe carries a field, by which its levels are put 0.15 eV lower at the interface than in its middle. The values are less sure for that.", "BeTe's bare levels, and so the dipole, are those of its partly filled plane, and may be far from a real surface's. So may the line-up, where the crystals hardly bond.", "The joined cell has rearranged, moving an atom of Be in BeTe by 2.2 Å, and another search could end elsewhere.", "Alone, the slab of BeTe has rearranged, moving an atom of Be by 2.7 Å. Its bare levels are that slab's, and the work is measured against it."]}, "run_times": ["structure search with the learned potential PET-MAD and D3 (256 atoms): 821 s on 16 vCPUs (Intel Xeon).", "r²SCAN+rVV10 potentials and edges of a bulk crystal in our DFT code, 2 runs (2 to 12 atoms): 4 to 7 s each on 16 vCPUs (AMD EPYC).", "HSE06 band edges of a bulk crystal in our DFT code (12 atoms): 40 s on 16 vCPUs (AMD EPYC).", "HSE06 band edges of a bulk crystal in our DFT code (2 atoms): 6 s on 16 vCPUs (Intel Xeon).", "r²SCAN+rVV10 relaxation of a slab in our DFT code, 5 runs (112 to 256 atoms): 101 to 1,299 s each on 16 vCPUs (Intel Xeon).", "r²SCAN+rVV10 single point of a slab in our DFT code, 5 runs (112 to 256 atoms): 65 to 993 s each on 16 vCPUs (Intel Xeon)."]}